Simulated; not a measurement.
{"formula": "Sr2BiF2", "space_group": "I4/mmm", "property": "plasma frequency and Fermi velocity", "method": {"name": "r²SCAN", "program": "The DFT code and BoltzTraP2 26.3.1", "known_error": "In our tests on 28 metals, its plasma frequencies missed the measured ones by 13% in the median and were mostly too high, most of all in the magnets Fe and FeSn, at 1.7 and 2.6 times the measured."}, "notes": ["BoltzTraP2 interpolated the bands from 8846 irreducible k-points. The sums over the Fermi surface are at 300 K, without spin–orbit coupling. The plasma frequency is Drude's, unscreened. All electrons are taken to have one mean free path λ, which isn't calculated. Correlations that make electrons heavier are left out."], "caution": "Some of these results are doubtful; see the notes after them.", "values": {"plasma_frequency_eV": 4.34, "rms_fermi_velocity_1e5_m_per_s": 11.0, "resistivity_times_mean_free_path_1e-16_ohm_m2": 28.6, "lowest_plasma_frequency_eV": 0.11, "highest_plasma_frequency_eV": 5.32, "resistivity_times_mean_free_path_along_best_axis_1e-16_ohm_m2": 19.1, "resistivity_times_mean_free_path_along_worst_axis_1e-16_ohm_m2": null}, "structure": {"cell": {"a": 4.068, "c": 14.386}, "sites": [["Sr", "4e", 0, 0, 0.3477], ["Bi", "2a", 0, 0, 0], ["F", "4d", 0, 0.5, 0.25]], "relaxed_in": "r²SCAN", "starting_structure": "a guess, made by putting other elements into another crystal's structure, and relaxing or resizing it with learned potentials"}, "ground_state": {"method": "r²SCAN", "program": "dft", "energy_above_hull_meV_per_atom": 0, "magnetic_order": "none"}, "notes_on_the_results": {"notes": ["The plasma frequency is 5.32 eV in the ab plane and 0.11 along c, with a root mean square of 4.34. On their own k-mesh, these sums have 0.14 states per eV and atom at the Fermi level.", "The resistivity times λ is 19.1 × 10⁻¹⁶ Ω m² in the ab plane and 33000 along c, with a harmonic mean of 28.6. A product of over 999 isn't given as a value, since it is only rough, and the k-mesh's noise can make it far too low.", "A plasma frequency under 0.2 eV may be mostly the k-mesh's noise."]}, "run_times": {"this_property": ["r²SCAN single point with band energies, 7 runs (5 atoms, 400 k-points): from 11 s (bands at 87 k-points) to 21 s (bands at 320 k-points) on 4 vCPUs (AMD EPYC), summing to 2.0 min.", "r²SCAN single point with band energies, 5 runs (5 atoms, 400 k-points): from 7 s (bands at 525 k-points) to 31 s (bands at 4,423 k-points) on 16 vCPUs (AMD EPYC), summing to 1.7 min.", "BoltzTraP2, band interpolation and Boltzmann transport, 5 runs (5 atoms, 2 bands): from 6 s (87 irreducible k-points) to 92 s (3,159 irreducible k-points) on 4 vCPUs (AMD EPYC), summing to 2.1 min.", "BoltzTraP2, band interpolation and Boltzmann transport (5 atoms, 2 bands, 8,846 irreducible k-points): 6.5 min on 32 vCPUs (AMD EPYC).", "Together these used 4.2 vCPU-hours."]}}